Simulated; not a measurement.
{"material": "Fm-3m Ir(100) on P-4m2 CdZnTe₂(001) [zincblende (100)]", "family": "metals on semiconductors and insulators", "design": {"substrate": "CdZnTe2", "film": "Ir", "fit": 1}, "method": "One abrupt interface between two stoichiometric slabs in vacuum, at 0 K, with the film strained to the substrate. Indices are on the axes of each space group's standard setting. Each crystal was relaxed beforehand in r²SCAN+rVV10 in VASP. The learned potential PET-MAD ranked its faces and endings, and with D3 chose the arrangement, and but for magnetic metals and some other magnets set the film's thinning and inner displacements and each slab's far face, which DFT holds as they are. r²SCAN+rVV10 in our DFT code (PAW, 480 eV, dipole correction) relaxed up to 6 Å on each side of the interface, and the same atoms of each slab alone, for up to three pairs of endings. The values are those of the pair with the highest work of separation less the cost of its two cuts, which is the potential's less what the bare slabs gain in DFT. Band edges are those of the unstrained bulk crystals in HSE06, plus any spin–orbit shift from r²SCAN in VASP, lined up by the atoms' potentials in each slab's middle, and followed to the interface along any field there.", "check_against_measurements": {"summary": "The barriers were compared with published measurements on 249 pairs, whatever face was measured and with a pair's two barriers related by its measured gap, and were 0.45 eV off for electrons and 0.53 for holes (root mean square), with the largest misses on wide gaps. Their differences between two substrates under one metal beat predicting none, though for electrons only narrowly without the gaps of over 5 eV, but those between two metals on one substrate didn't: they were 0.44 eV off against 0.38, though 70% of those measured at 0.2 eV or more had the right sign. The works were compared with those of 62 pairs, mostly from liquid drops on ceramics or glass and then raised by 28% (the median by which the solid metals' calculated surface energies exceed their liquids' measured surface tensions), and were 0.76 J/m² too high on average, most of all on nitrides, SiC and diamond, and their differences were worse than predicting none (1.04 against 0.54 J/m²). The dipole is unchecked. Where two metals' barriers were calculated to differ by 0.65 eV or more, the measured difference was typically a third of that, so a ranking of metals is the calculation's, and may not hold in real contacts. The 25 electron barriers that were calculated at 0.6 eV or less, with 1.5 eV or more for holes, were 0.5 eV too low on average. About a fifth of the library was added after this comparison: most of its magnets, ordered alloys and semimetals, every crystal of over 24 atoms, and those with Pr, Nd or a noble gas. Eleven electron barriers with those metals, seven of them Cr's, were then 0.77 eV off, or 0.43 without Cr on BN, which was 2.2 eV too low. Three more were stopped unfinished.", "properties": {"electron barrier": {"bar": "missed, with an error in a change of substrate of 0.63 eV, against a bar of 0.40 and 1.31 for predicting no change", "least_change_taken_as_resolved": "0.65 eV"}, "hole barrier": {"bar": "missed, with an error in a change of substrate of 0.80 eV, against a bar of 0.40 and 1.71 for predicting no change", "least_change_taken_as_resolved": "0.8 eV"}}, "failed": {"a barrier's change between two metals on one substrate": "an error of 0.44 eV, against a bar of 0.40 and 0.38 for predicting no change", "work of separation": "an error in a change of 1.04 J/m², against a bar of 0.45 and 0.54 for predicting no change"}}, "warnings": ["Under this face, CdZnTe₂'s ordered cell has planes with unlike shares of Cd and Zn, where a random alloy's are alike. So its bare levels and the values belong to this ordering and ending, and needn't be the alloy's.", "CdZnTe₂ is a small ordered cell, which stands for a crystal whose mixed atoms are usually disordered. Its gap and band edges may differ from a random one's by a few tenths of an eV.", "Nothing tests how far the two crystals would react in time, or whether this interface could be grown. Other faces, endings or oxygen contents can give very different values."], "caution": "Some of these results are doubtful; see the notes after them.", "substrate": {"formula": "CdZnTe2", "space_group": "P-4m2", "lattice_lengths_A": [4.431, 4.431, 6.381], "face": "(001)", "cells_in_the_ending": 2, "outer_planes_before_relaxing": "Zn, Te₂ at 1.5 Å", "on_the_relaxed_bare_face": "each element's outermost atom lies at a depth of 0.0 Å for Te, 0.0 Å for Zn and 1.8 Å for Cd", "hse06_gap_eV": 1.53, "r2scan_rvv10_gap_without_spin_orbit_coupling_eV": 1.36, "spin_orbit_coupling_included": true, "bare_ionisation_energy_eV": 5.2, "bare_electron_affinity_eV": 3.67}, "film": {"formula": "Ir", "space_group": "Fm-3m", "lattice_lengths_A": [3.833, 3.833, 3.833], "face": "(100)", "cells_in_the_ending": 1, "outer_planes_before_relaxing": "Ir, Ir at 1.9 Å", "note": "The lattice lengths are the unstrained crystal's, and the bare levels the strained film's.", "bare_work_function_eV": 5.71}, "fit": "5 cells of Ir(100) on 2 of CdZnTe₂(001), with [031] along [110], in 39.3 Å² and 67 atoms; the film is strained by +3.4% and +3.4% in the plane and −2.4% along its normal", "values": {"electron_barrier_eV": 0.93, "hole_barrier_eV": 0.6, "work_of_separation_J_per_m2": 2.59, "shortest_distance_across_A": 2.49, "interface_dipole_eV": 1.11}, "standard_errors": {}, "definitions": {"electron_barrier_eV": "The substrate's conduction edge less the Fermi level.", "hole_barrier_eV": "The Fermi level less the substrate's valence edge.", "work_of_separation_J_per_m2": "The energy to part the interface into two relaxed slabs, with the film still strained.", "shortest_distance_across_A": "The shortest distance between an atom of the substrate and one of the film.", "interface_dipole_eV": "How far joining raises the film's levels against the substrate's, from where a common vacuum level puts them."}, "search": ["the learned potential PET-MAD, with D3's dispersion, relaxed 32 placings, and has a work of separation of 2.33 J/m² for this one", "CdZnTe₂(001) is made neutral by a partly filled outer plane, and ends, before relaxing and in 2 cells of its face, in Zn, Te₂ at 1.5 Å", "CdZnTe₂'s indices are on its ordered cell's axes, and its (001) is the (100) face of its parent zincblende"], "other_endings": [], "bonding": "shortest distance across 2.49 Å (Ir–Zn, the film's atom first); contacts within 1.17 times their covalent radii and 0.7 Å of both atoms' shortest: Ir–Zn 10.2 per nm² at 2.49–2.79 Å, Ir–Te 15.3 per nm² at 2.60–2.76 Å, Ir–Cd 10.2 per nm² at 2.76–2.98 Å", "structure": {"cell_A": [[4.431, 4.431, 0.0], [-4.431, 4.431, 0.0], [0.0, 0.0, 50.4]], "symbols": "Zn Te Te Cd Cd Te Te Zn Zn Te Te Cd Cd Te Te Zn Zn Te Te Cd Cd Te Te Zn Zn Te Te Cd Cd Te Te Zn Ir Ir Ir Ir Ir Ir Ir Ir Ir Ir Ir Ir Ir Ir Ir Ir Ir Ir Ir Ir Ir Ir Ir Ir Ir Ir Ir Ir Ir Ir Ir Ir Ir Ir Ir", "substrate_atoms": 32, "positions_from_the_learned_potential_A": [[2.22, 2.22, 7.54], [2.22, 4.67, 7.55], [-2.21, 4.21, 7.55], [-4.42, 4.43, 9.33], [0.01, 4.43, 9.33], [-0.01, 6.64, 11.07], [0.01, 2.21, 11.07], [2.22, 2.22, 12.52], [2.22, 6.65, 12.52], [2.22, 4.43, 13.98], [-2.22, 4.43, 13.98], [0.0, 0.0, 15.71], [0.0, 4.43, 15.71], [0.0, 6.65, 17.44], [0.0, 2.22, 17.44], [2.22, 2.22, 18.9], [2.22, 6.65, 18.9], [2.22, 4.43, 20.37], [-2.22, 4.43, 20.37], [0.0, 0.0, 22.09], [0.0, 4.43, 22.09], [0.0, 6.65, 23.82], [0.0, 2.22, 23.82], [2.22, 2.22, 25.28], [2.22, 6.65, 25.28], [2.53, 4.43, 26.67], [-2.31, 4.41, 26.8], [-2.54, 4.07, 29.61], [0.2, 4.32, 28.09], [-1.4, 7.06, 29.97], [-0.31, 1.8, 29.46], [1.32, 5.76, 30.08], [0.34, 7.73, 42.86], [1.23, 5.96, 41.1], [0.34, 7.73, 39.22], [1.23, 5.96, 37.33], [0.33, 7.75, 35.46], [1.22, 5.97, 33.6], [0.35, 7.72, 31.78], [-1.43, 2.41, 42.86], [-0.55, 0.64, 41.1], [-1.43, 2.41, 39.22], [-0.55, 0.64, 37.33], [-1.44, 2.42, 35.44], [-0.53, 0.66, 33.58], [-1.45, 2.44, 31.74], [-0.54, 5.07, 42.86], [0.34, 3.3, 41.1], [-0.55, 5.07, 39.22], [0.34, 3.3, 37.33], [-0.53, 5.07, 35.47], [0.33, 3.31, 33.59], [-0.55, 5.05, 31.67], [2.12, 4.18, 42.86], [-1.43, 6.84, 41.1], [2.11, 4.19, 39.22], [-1.43, 6.84, 37.33], [2.11, 4.17, 35.44], [-1.43, 6.78, 33.59], [2.11, 4.17, 31.85], [1.23, 1.52, 42.86], [-2.32, 4.18, 41.1], [1.23, 1.53, 39.22], [-2.32, 4.19, 37.33], [1.22, 1.53, 35.46], [-2.31, 4.2, 33.57], [1.22, 1.52, 31.64]], "relaxed_positions_A": [[2.22, 2.22, 7.54], [2.22, 4.67, 7.55], [-2.21, 4.21, 7.55], [-4.42, 4.43, 9.33], [0.01, 4.43, 9.33], [-0.01, 6.64, 11.07], [0.01, 2.21, 11.07], [2.22, 2.22, 12.52], [2.22, 6.65, 12.52], [2.22, 4.43, 13.98], [-2.22, 4.43, 13.98], [0.0, 0.0, 15.71], [0.0, 4.43, 15.71], [0.0, 6.65, 17.44], [0.0, 2.22, 17.44], [2.22, 2.22, 18.9], [2.22, 6.65, 18.9], [2.22, 4.43, 20.37], [-2.22, 4.43, 20.37], [0.0, 0.0, 22.09], [0.0, 4.43, 22.09], [0.0, 6.65, 23.82], [0.0, 2.22, 23.82], [2.22, 2.22, 25.28], [2.22, 6.65, 25.28], [2.55, 4.44, 26.66], [-2.32, 4.42, 26.81], [-2.48, 4.05, 29.66], [0.21, 4.22, 28.06], [-1.39, 7.05, 29.99], [-0.3, 1.76, 29.46], [1.32, 5.75, 30.09], [0.35, 7.72, 42.84], [1.23, 5.95, 41.09], [0.35, 7.73, 39.2], [1.23, 5.96, 37.32], [0.34, 7.75, 35.45], [1.23, 5.96, 33.6], [0.35, 7.73, 31.79], [-1.42, 2.41, 42.84], [-0.54, 0.64, 41.09], [-1.43, 2.41, 39.2], [-0.54, 0.64, 37.32], [-1.42, 2.42, 35.45], [-0.52, 0.67, 33.59], [-1.44, 2.43, 31.74], [-0.54, 5.07, 42.84], [0.35, 3.3, 41.09], [-0.54, 5.07, 39.2], [0.35, 3.3, 37.32], [-0.53, 5.06, 35.47], [0.33, 3.32, 33.59], [-0.54, 5.05, 31.69], [2.12, 4.18, 42.84], [-1.42, 6.84, 41.09], [2.12, 4.18, 39.2], [-1.43, 6.84, 37.32], [2.12, 4.17, 35.44], [-1.43, 6.78, 33.6], [2.13, 4.18, 31.86], [1.24, 1.52, 42.84], [-2.31, 4.18, 41.09], [1.23, 1.53, 39.2], [-2.31, 4.18, 37.32], [1.23, 1.53, 35.45], [-2.31, 4.2, 33.59], [1.24, 1.52, 31.65]], "largest_force_eV_per_A": 0.019}, "notes_on_the_results": {"known_limit": "Against measurements of liquid metals on crystals with a gap, this method's works of separation did worse than predicting no change. They are those of ideal, clean faces, and can be many times the measured ones, above all on diamond, SiC and nitrides. ", "warnings": ["CdZnTe₂'s bare levels, and so the dipole, are those of its partly filled plane, and may be far from a real surface's. So may the line-up, where the crystals hardly bond.", "The joined cell has rearranged, moving an atom of Cd in CdZnTe₂ by 2.3 Å, and another search could end elsewhere.", "Alone, the slab of CdZnTe₂ has rearranged, moving an atom of Zn by 1.4 Å. Its bare levels are that slab's, and the work is measured against it."]}, "run_times": ["structure search with the learned potential PET-MAD and D3 (67 atoms): 117 s on 16 vCPUs (AMD EPYC).", "r²SCAN+rVV10 potentials and edges of a bulk crystal in our DFT code (4 atoms): 5 s on 16 vCPUs (AMD EPYC).", "HSE06 band edges of a bulk crystal in our DFT code (4 atoms): 8 s on 16 vCPUs (AMD EPYC).", "r²SCAN+rVV10 relaxation of a slab in our DFT code, 3 runs (32 to 67 atoms): 70 to 345 s each on 16 vCPUs (Intel Xeon).", "r²SCAN+rVV10 single point of a slab in our DFT code, 3 runs (32 to 67 atoms): 80 to 463 s each on 16 vCPUs (Intel Xeon)."]}